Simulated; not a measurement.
{"title": "Ordered monolayers of R–SO₃H (R = phenyl) on bare Ag(111)", "method": "Plane-wave PAW DFT in VASP 6.6.1, at 0 K with no vibrations. rev-vdW-DF2 relaxed the structures, and r²SCAN+rVV10, optB88-vdW and BEEF-vdW are single points on those. The three vdW-DFs use VASP's recommended PAW datasets at 500 eV, and r²SCAN+rVV10 harder ones at 600 eV. The single points have real-space projectors, a dipole correction and on a metal a finer mesh of k-points than the relaxations. Smearing is Gaussian, of 0.15 eV on a metal and otherwise 0.03, and energies are extrapolated to none. At each density, rigid molecules with extended chains were packed from random starts, the learned potential PET-MAD-S with D3 relaxed and varied the best of those, and DFT relaxed the lowest few. The free molecule is the lowest of up to four conformers, with its chain extended.", "known_errors": "This kind of calculation missed our marks against measured monolayers, each of which was compared at its measured density, or else at the one with the lowest energy per molecule. For 33 layers the change of work function was off by 0.5 to 0.6 eV (69 to 87%, by the functional), mostly too negative, which is about as poor as guessing one value. Only 8 of those were measured from a clean face, and there rev-vdW-DF2 was off by 0.4 eV (56%). The tilts of 22 were off by 23° (109%), mostly too large. The thicknesses of 13 were off by 18%, and the densities of 18 by 19%, both mostly too small. The energies are unchecked. A second, harder search of 55 random layers found a packing over 0.1 eV lower for 3 of them, by up to 0.3 eV (16%). It moved their changes of work function, which depend strongly on the packing, by about 0.14 eV (12%) on average, and by up to 1.6 eV. Finer k-points moved 16 layers' energies by at most 0.02 eV (0.3% on average). The layer is a perfect crystal with at most three molecules in its cell, on a flat face. So small a cell can space the heads unevenly, which overstates a layer's crowding. A real layer has disordered chains, domains and pinholes, and may rebuild the face, as thiolates do on Cu, Ag and Au by binding adatoms. The search started from the stated form of the head, with acidic protons free to move, so another form may be lower. No barrier to forming the layer, or to its falling apart, was calculated. The energies leave out the entropy that a gas loses on binding, and any solvent, so they don't by themselves say which density forms. ", "face": {"name": "bare Ag(111)", "made": "The slab was cut from the bulk crystal, with 4 atomic layers. The lowest 2 are held at the bulk's places. It keeps the lattice constants of r²SCAN+rVV10, and was relaxed again in each layer's own cell."}, "molecule": {"formula": "C₆H₆O₃S", "smiles": "OS(=O)(=O)c1ccccc1", "R": "phenyl"}, "equation": "R–SO₃H → RSO₃* + ½ H₂", "notation": "* marks what is on the face, and a negative energy is downhill from the clean face and the gas. A tilt is from the face's normal, and the thickness runs from the clean face's highest atom to each molecule's highest, both other than H, and is averaged over the cell's molecules. The change of work function is that of the vacuum level over the face, against that under the slab.", "layers": [{"molecules_per_nm²": 4.63, "area_per_molecule_Å²": 21.6, "molecules_in_the_cell": 2, "k_points": "5×8", "energy_of_the_equation_per_molecule_eV": {"rev-vdW-DF2": -1.2, "r²SCAN+rVV10": -1.53, "optB88-vdW": -1.49, "BEEF-vdW": -0.83}, "energy_per_area_in_rev-vdW-DF2_eV_per_nm²": -5.5, "change_of_work_function_eV": {"rev-vdW-DF2": -1.12, "r²SCAN+rVV10": -1.05, "optB88-vdW": -1.09, "BEEF-vdW": -0.88}, "work_function_of_the_clean_slab_eV": {"rev-vdW-DF2": 4.78, "r²SCAN+rVV10": 4.53, "optB88-vdW": 4.79, "BEEF-vdW": 4.65}, "tilt_of_each_tail_degrees": [1, 1], "thickness_Å": 7.2, "each_molecule's_bonds_to_the_face_Å": ["O–Ag 2.30, O–Ag 2.30, O–Ag 2.31", "O–Ag 2.30, O–Ag 2.30, O–Ag 2.31"], "packings_relaxed_with_the_potential": 80, "DFT's_other_packings_above_it_eV_per_molecule": [0.04, 0.08]}, {"molecules_per_nm²": 3.97, "area_per_molecule_Å²": 25.2, "molecules_in_the_cell": 2, "k_points": "4×9", "energy_of_the_equation_per_molecule_eV": {"rev-vdW-DF2": -1.11, "r²SCAN+rVV10": -1.44, "optB88-vdW": -1.38, "BEEF-vdW": -0.82}, "energy_per_area_in_rev-vdW-DF2_eV_per_nm²": -4.4, "change_of_work_function_eV": {"rev-vdW-DF2": -1.12, "r²SCAN+rVV10": -1.08, "optB88-vdW": -1.1, "BEEF-vdW": -0.9}, "work_function_of_the_clean_slab_eV": {"rev-vdW-DF2": 4.8, "r²SCAN+rVV10": 4.55, "optB88-vdW": 4.81, "BEEF-vdW": 4.67}, "tilt_of_each_tail_degrees": [2, 2], "thickness_Å": 7.2, "each_molecule's_bonds_to_the_face_Å": ["O–Ag 2.31, O–Ag 2.32, O–Ag 2.33", "O–Ag 2.31, O–Ag 2.32, O–Ag 2.33"], "packings_relaxed_with_the_potential": 80, "DFT's_other_packings_above_it_eV_per_molecule": [0.03, 0.11]}, {"molecules_per_nm²": 3.47, "area_per_molecule_Å²": 28.8, "molecules_in_the_cell": 1, "k_points": "8×8", "energy_of_the_equation_per_molecule_eV": {"rev-vdW-DF2": -1.02, "r²SCAN+rVV10": -1.34, "optB88-vdW": -1.26, "BEEF-vdW": -0.81}, "energy_per_area_in_rev-vdW-DF2_eV_per_nm²": -3.5, "change_of_work_function_eV": {"rev-vdW-DF2": -1.12, "r²SCAN+rVV10": -1.1, "optB88-vdW": -1.1, "BEEF-vdW": -0.9}, "work_function_of_the_clean_slab_eV": {"rev-vdW-DF2": 4.76, "r²SCAN+rVV10": 4.51, "optB88-vdW": 4.77, "BEEF-vdW": 4.63}, "tilt_of_each_tail_degrees": [2], "thickness_Å": 7.2, "each_molecule's_bonds_to_the_face_Å": ["O–Ag 2.34, O–Ag 2.35, O–Ag 2.37"], "packings_relaxed_with_the_potential": 64, "DFT's_other_packings_above_it_eV_per_molecule": [0.02, 0.08]}], "between_the_densities": {"molecules_per_nm²_with_the_lowest_energy_per_molecule": {"rev-vdW-DF2": 4.63, "r²SCAN+rVV10": 4.63, "optB88-vdW": 4.63, "BEEF-vdW": 4.63}, "one_density_is_within_0.05_eV_of_the_lowest_in_every_method": true, "energy_of_each_added_molecule_eV": {"from 3.47 to 3.97 per nm²": {"rev-vdW-DF2": -1.8, "r²SCAN+rVV10": -2.1, "optB88-vdW": -2.2, "BEEF-vdW": -0.9}, "from 3.97 to 4.63 per nm²": {"rev-vdW-DF2": -1.7, "r²SCAN+rVV10": -2.1, "optB88-vdW": -2.2, "BEEF-vdW": -0.9}}, "note": "An added molecule's energy is a small difference between two layers, which magnifies their errors several times."}, "structure_of_one_layer": {"molecules_per_nm²": 4.63, "cell_Å": [[-8.648, 0.0, 0.0], [0.0, -4.993, 0.0], [0.0, 0.0, 36.0]], "atoms_Å": ["Ag -2.88 -3.33 1.00 held", "Ag -1.44 -4.16 3.35 held", "Ag -0.00 -5.00 5.74", "Ag -7.21 -0.83 8.05", "Ag 0.00 -3.33 1.00 held", "Ag -7.21 -4.16 3.35 held", "Ag -5.76 -5.00 5.73", "Ag -4.34 -0.86 8.06", "Ag -1.44 -0.83 1.00 held", "Ag 0.00 -1.66 3.35 held", "Ag -7.21 -2.51 5.73", "Ag -5.75 -3.36 8.05", "Ag -5.77 -3.33 1.00 held", "Ag -4.32 -4.16 3.35 held", "Ag -2.88 -5.00 5.73", "Ag -1.42 -0.86 8.07", "Ag -7.21 -0.83 1.00 held", "Ag -5.77 -1.66 3.35 held", "Ag -4.32 -2.51 5.73", "Ag -2.88 -3.32 8.05", "Ag -4.32 -0.83 1.00 held", "Ag -2.88 -1.66 3.35 held", "Ag -1.44 -2.51 5.74", "Ag -0.02 -3.36 8.07", "O -8.43 -3.21 10.36", "S -7.20 -2.50 10.75", "O -5.97 -3.21 10.34", "O -7.21 -1.07 10.34", "C -7.19 -2.48 12.52", "C -7.96 -1.53 13.19", "C -7.97 -1.53 14.58", "C -7.22 -2.48 15.29", "C -6.46 -3.43 14.60", "C -6.44 -3.44 13.21", "H -8.54 -0.80 12.61", "H -8.57 -0.79 15.11", "H -7.23 -2.47 16.38", "H -5.87 -4.17 15.15", "H -5.85 -4.17 12.65", "O -1.65 -5.71 10.36", "S -2.89 -4.99 10.75", "O -2.88 -3.57 10.35", "O -4.12 -5.70 10.34", "C -2.89 -4.98 12.52", "C -3.65 -5.93 13.21", "C -3.63 -5.92 14.60", "C -2.86 -4.98 15.29", "C -2.10 -4.04 14.58", "C -2.11 -4.03 13.19", "H -4.25 -6.66 12.65", "H -4.22 -6.66 15.15", "H -2.84 -4.98 16.38", "H -1.50 -3.30 15.11", "H -1.54 -3.30 12.61"]}, "run_times": ["rev-vdW-DF2 relaxation of a molecule in VASP, with the learned potential PET-MAD-S choosing the steps (16 atoms): 421 s on 32 vCPUs (Intel Xeon).", "single points of a molecule in VASP, in rev-vdW-DF2, optB88-vdW, BEEF-vdW (16 atoms): 269 s on 32 vCPUs (AMD EPYC).", "single points of a molecule in VASP, in r²SCAN+rVV10 (16 atoms): 225 s on 32 vCPUs (AMD EPYC).", "rev-vdW-DF2 relaxation of a molecule in VASP, with the learned potential PET-MAD-S choosing the steps (2 atoms): 160 s on 8 vCPUs (AMD EPYC).", "single points of a molecule in VASP, in rev-vdW-DF2, optB88-vdW, BEEF-vdW (2 atoms): 206 s on 8 vCPUs (AMD EPYC).", "single points of a molecule in VASP, in r²SCAN+rVV10 (2 atoms): 183 s on 8 vCPUs (AMD EPYC).", "search over packings with the learned potential PET-MAD-S and D3, 2 runs (54 to 58 atoms): 192 to 197 s each on 32 vCPUs (AMD EPYC, Intel Xeon).", "rev-vdW-DF2 relaxation in VASP, with the learned potential PET-MAD-S choosing the steps, 6 runs (54 to 58 atoms): 861 to 2,399 s each on 32 vCPUs (AMD EPYC, Intel Xeon).", "rev-vdW-DF2 relaxation in VASP, with the learned potential PET-MAD-S choosing the steps, 12 runs (16 to 31 atoms): 428 to 1,319 s each on 16 vCPUs (AMD EPYC, Intel Xeon).", "single points in VASP, in rev-vdW-DF2, optB88-vdW, BEEF-vdW, 4 runs (54 to 58 atoms): 1,646 to 1,959 s each on 32 vCPUs (AMD EPYC).", "single points in VASP, in rev-vdW-DF2, optB88-vdW, BEEF-vdW, 8 runs (16 to 31 atoms): 820 to 2,401 s each on 16 vCPUs (AMD EPYC, Intel Xeon).", "single points in VASP, in r²SCAN+rVV10, 6 runs (16 to 58 atoms): 1,841 to 3,742 s each on 32 vCPUs (AMD EPYC, Intel Xeon).", "single points in VASP, in rev-vdW-DF2, with spin, 2 runs (54 to 58 atoms): 496 to 697 s each on 32 vCPUs (AMD EPYC).", "search over packings with the learned potential PET-MAD-S and D3 (31 atoms): 106 s on 16 vCPUs (AMD EPYC).", "single points in VASP, in rev-vdW-DF2, with spin (31 atoms): 954 s on 16 vCPUs (AMD EPYC)."]}